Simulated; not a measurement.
{"series": "Adsorption of PH3 on monoclinic HfO₂(-111)", "what_changes": "how the surface is ended", "about": "These values are gathered from the members' own records, and the series may have further members that aren't given here. A pair of members is compared in the methods that have both. The methods disagree on it if two put it in opposite orders, each by more than any stated margin, and it's otherwise too close to tell if one is within that margin. Signs are counted likewise. A percentage is null where the mean size is within the margin. Agreement between methods doesn't show that they're right.", "quantities": [{"quantity": "adsorption energy, in eV", "methods_and_checks": ["Plane-wave PAW DFT, with one adsorbate in a periodic slab's cell. A learned potential proposed the poses, r²SCAN+rVV10 relaxed the best, and the other functionals took its lowest structure, which they relaxed again on metals and left as it was elsewhere, so another form may be lower in them. Each value is for the lowest structure found in which the adsorbate stays whole, counted from the clean slab and the free adsorbate, and is negative for binding. A member that reacted in every start, or in effect in its lowest structure, is missing. Reactions weren't searched for and no barrier was calculated, so a member with no remark on a lower product may be only metastable too. Members can also differ in their cell, as each one's coverage shows, and unlike surfaces in their slab's thickness and in how fully they're ended."], "members": [{"member": "bare monoclinic HfO₂(-111)", "note": "0.8 per nm²; P bonded to the surface's Hf at 2.83 Å; its class is unchecked against measurements", "r²SCAN+rVV10": -0.77, "rev-vdW-DF2": -0.68, "RPBE-D3": -0.65, "HSE06-D3": -0.86, "ωB97M-V": -0.76}, {"member": "chlorinated monoclinic HfO₂(-111), with 2.3 terminal Cl and 6.9 bridging Cl per nm²", "note": "0.8 per nm²; no bond to the surface; its class is unchecked against measurements", "r²SCAN+rVV10": -0.23, "rev-vdW-DF2": -0.22, "RPBE-D3": -0.22, "HSE06-D3": -0.32, "ωB97M-V": -0.27}, {"member": "fluorinated monoclinic HfO₂(-111), with 18.3 F per nm²", "note": "0.8 per nm²; P bonded to the surface's Hf at 2.94 Å, with 1 Hf–F bond of the slab opened; counted from a metastable form of the clean slab; its class is unchecked against measurements", "r²SCAN+rVV10": -0.68, "rev-vdW-DF2": -0.54, "RPBE-D3": -0.42, "HSE06-D3": -0.8, "ωB97M-V": -0.66}, {"member": "hydroxylated monoclinic HfO₂(-111), with 2.3 terminal OH and 2.3 bridging OH per nm²", "note": "0.8 per nm²; P bonded to the surface's Hf at 2.88 Å; its class is unchecked against measurements", "r²SCAN+rVV10": -0.78, "rev-vdW-DF2": -0.67, "RPBE-D3": -0.66, "HSE06-D3": -0.87, "ωB97M-V": -0.8}, {"member": "hydroxylated monoclinic HfO₂(-111), with 2.3 terminal OH, 2.3 bridging OH and 2.3 H₂O per nm²", "note": "0.8 per nm²; P bonded to the surface's Hf at 2.87 Å; its class is unchecked against measurements", "r²SCAN+rVV10": -0.67, "rev-vdW-DF2": -0.56, "RPBE-D3": -0.54, "HSE06-D3": -0.74, "ωB97M-V": -0.64}], "agreement": {"margin": 0.05, "all methods": {"on_each_member's_sign": {"agree": 5, "disagree": 0}, "on_each_pair's_order": {"agree": 8, "disagree": 1, "too_close_to_tell": 1}}, "rev-vdW-DF2 against r²SCAN+rVV10": {"on_each_member's_sign": {"agree": 5, "disagree": 0}, "on_each_pair's_order": {"agree": 8, "disagree": 0, "too_close_to_tell": 2}, "mean_difference": 0.092, "mean_absolute_difference_as_percent_of_the_mean_size": 14.7, "mean_absolute_difference_in_changes_between_members_as_percent_of_their_mean_size": 23.3}, "RPBE-D3 against r²SCAN+rVV10": {"on_each_member's_sign": {"agree": 5, "disagree": 0}, "on_each_pair's_order": {"agree": 8, "disagree": 0, "too_close_to_tell": 2}, "mean_difference": 0.128, "mean_absolute_difference_as_percent_of_the_mean_size": 20.4, "mean_absolute_difference_in_changes_between_members_as_percent_of_their_mean_size": 42.5}, "HSE06-D3 against r²SCAN+rVV10": {"on_each_member's_sign": {"agree": 5, "disagree": 0}, "on_each_pair's_order": {"agree": 8, "disagree": 0, "too_close_to_tell": 2}, "mean_difference": -0.092, "mean_absolute_difference_as_percent_of_the_mean_size": 14.7, "mean_absolute_difference_in_changes_between_members_as_percent_of_their_mean_size": 8.3}, "ωB97M-V against r²SCAN+rVV10": {"on_each_member's_sign": {"agree": 5, "disagree": 0}, "on_each_pair's_order": {"agree": 8, "disagree": 0, "too_close_to_tell": 2}, "mean_difference": 0.0, "mean_absolute_difference_as_percent_of_the_mean_size": 3.8, "mean_absolute_difference_in_changes_between_members_as_percent_of_their_mean_size": 15.0}}}]}